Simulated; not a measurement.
{"series": "Pd clusters on Ag(111)", "what_changes": "the number of atoms", "about": "These values are gathered from the members' own records, and the series may have further members that aren't given here. A pair of members is compared in the methods that have both. The methods disagree on it if two put it in opposite orders, each by more than any stated margin, and it's otherwise too close to tell if one is within that margin. Signs are counted likewise. A percentage is null where the mean size is within the margin. Agreement between methods doesn't show that they're right.", "quantities": [{"quantity": "binding of the last atom, against a lone adatom, in eV", "methods_and_checks": ["Slab DFT in our DFT code, on the lowest flat and heaped clusters that a search with learned potentials and DFT found. Each semilocal method relaxed those, and any hybrid's or VASP's values are single points. A positive binding is a gain. One that breaks or much stretches a bond of the slab counts as reacted, and is used only where no other was found, or where most clusters react. A cluster is heaped if an atom sits on top of others, or stands over 1.2 Å above one and clearly further from the slab, so an upright one counts. Any other is called flat, and can be tilted, puckered or even three-dimensional. Either may be a saddle. This method missed our own marks against measurements. In r²SCAN+rVV10, dimers' binding on metals had a median error of 47% (0.09 eV; always guessing the measured median gives 34%), too strong in 6 of 14, with the right sign in 10 of 11 changes over 0.1 eV. Lone atoms' binding, nearly all on metals, had a median error of 26% (0.53 eV; always guessing the measured median gives 15%), too strong in 21 of 26, with the right sign in 48 of 62 changes over 0.1 eV. Whether the flat cluster of six is the lower gave the observed wetting in 50 of 59 pairs, and wrongly said 'wets' in 9 and 'does not wet' in 0, while guessing that metals alone are wetted gets 50. No nitride, silica or passivated face was among these. The search can miss a form's lowest cluster, and the slab, its mesh or a sheet's cell can be too small. A search of twice the effort from another seed, on 25 random pairs whose surface mostly stays intact, ended over 0.1 eV lower for 8 of 129 structures and as much higher for 1 (by at most 1.2 eV, or 11% of that one's binding against free atoms). It found 6 forms that the first hadn't, and missed 3. With a denser mesh (and a metal one layer thicker) or a wider sheet, the binding per atom of 12 clusters of four against free atoms moved by at most 0.09 eV (2%). Heaped less flat moved by at most 0.11 eV (10% of its mean size), but for one case whose new search missed the lowest heap, by 2.0 eV."], "members": [{"member": "2 atoms", "note": "Its own record lists doubts.", "r²SCAN+rVV10": 0.43, "RPBE": 0.32, "PBEsol": 0.47}, {"member": "3 atoms", "note": "Its own record lists doubts.", "r²SCAN+rVV10": 0.73, "RPBE": 0.54, "PBEsol": 0.8}, {"member": "4 atoms", "note": "A reacted structure lies 0.3 eV lower in r²SCAN+rVV10. Its own record lists doubts.", "r²SCAN+rVV10": 0.76, "RPBE": 0.55, "PBEsol": 0.83}, {"member": "5 atoms", "note": "A reacted structure lies 0.5 eV lower in r²SCAN+rVV10. Its own record lists doubts.", "r²SCAN+rVV10": 0.81, "RPBE": 0.6, "PBEsol": 0.88}, {"member": "6 atoms", "note": "A reacted structure lies 0.5 eV lower in r²SCAN+rVV10. Its own record lists doubts.", "r²SCAN+rVV10": 0.85, "RPBE": 0.64, "PBEsol": 0.94}], "agreement": {"margin": 0.05, "all methods": {"on_each_member's_sign": {"agree": 5, "disagree": 0}, "on_each_pair's_order": {"agree": 7, "disagree": 0, "too_close_to_tell": 3}}, "RPBE against r²SCAN+rVV10": {"on_each_member's_sign": {"agree": 5, "disagree": 0}, "on_each_pair's_order": {"agree": 7, "disagree": 0, "too_close_to_tell": 3}, "mean_difference": -0.186, "mean_absolute_difference_as_percent_of_the_mean_size": 26.0, "mean_absolute_difference_in_changes_between_members_as_percent_of_their_mean_size": 23.9}, "PBEsol against r²SCAN+rVV10": {"on_each_member's_sign": {"agree": 5, "disagree": 0}, "on_each_pair's_order": {"agree": 7, "disagree": 0, "too_close_to_tell": 3}, "mean_difference": 0.068, "mean_absolute_difference_as_percent_of_the_mean_size": 9.5, "mean_absolute_difference_in_changes_between_members_as_percent_of_their_mean_size": 10.9}}}, {"quantity": "energy per atom over the bulk metal, in eV", "methods_and_checks": ["Slab DFT in our DFT code, on the lowest flat and heaped clusters that a search with learned potentials and DFT found. Each semilocal method relaxed those, and any hybrid's or VASP's values are single points. A positive binding is a gain. One that breaks or much stretches a bond of the slab counts as reacted, and is used only where no other was found, or where most clusters react. A cluster is heaped if an atom sits on top of others, or stands over 1.2 Å above one and clearly further from the slab, so an upright one counts. Any other is called flat, and can be tilted, puckered or even three-dimensional. Either may be a saddle. This method missed our own marks against measurements. In r²SCAN+rVV10, dimers' binding on metals had a median error of 47% (0.09 eV; always guessing the measured median gives 34%), too strong in 6 of 14, with the right sign in 10 of 11 changes over 0.1 eV. Lone atoms' binding, nearly all on metals, had a median error of 26% (0.53 eV; always guessing the measured median gives 15%), too strong in 21 of 26, with the right sign in 48 of 62 changes over 0.1 eV. Whether the flat cluster of six is the lower gave the observed wetting in 50 of 59 pairs, and wrongly said 'wets' in 9 and 'does not wet' in 0, while guessing that metals alone are wetted gets 50. No nitride, silica or passivated face was among these. The search can miss a form's lowest cluster, and the slab, its mesh or a sheet's cell can be too small. A search of twice the effort from another seed, on 25 random pairs whose surface mostly stays intact, ended over 0.1 eV lower for 8 of 129 structures and as much higher for 1 (by at most 1.2 eV, or 11% of that one's binding against free atoms). It found 6 forms that the first hadn't, and missed 3. With a denser mesh (and a metal one layer thicker) or a wider sheet, the binding per atom of 12 clusters of four against free atoms moved by at most 0.09 eV (2%). Heaped less flat moved by at most 0.11 eV (10% of its mean size), but for one case whose new search missed the lowest heap, by 2.0 eV."], "members": [{"member": "2 atoms", "note": "Its own record lists doubts.", "r²SCAN+rVV10": 1.16, "RPBE": 0.87, "PBEsol": 1.24}, {"member": "3 atoms", "note": "Its own record lists doubts.", "r²SCAN+rVV10": 0.99, "RPBE": 0.74, "PBEsol": 1.05}, {"member": "4 atoms", "note": "A reacted structure lies 0.3 eV lower in r²SCAN+rVV10. Its own record lists doubts.", "r²SCAN+rVV10": 0.89, "RPBE": 0.67, "PBEsol": 0.95}, {"member": "5 atoms", "note": "A reacted structure lies 0.5 eV lower in r²SCAN+rVV10. Its own record lists doubts.", "r²SCAN+rVV10": 0.83, "RPBE": 0.62, "PBEsol": 0.88}, {"member": "6 atoms", "note": "A reacted structure lies 0.5 eV lower in r²SCAN+rVV10. Its own record lists doubts.", "r²SCAN+rVV10": 0.78, "RPBE": 0.58, "PBEsol": 0.82}], "agreement": {"margin": 0.04, "all methods": {"on_each_member's_sign": {"agree": 5, "disagree": 0}, "on_each_pair's_order": {"agree": 9, "disagree": 0, "too_close_to_tell": 1}}, "RPBE against r²SCAN+rVV10": {"on_each_member's_sign": {"agree": 5, "disagree": 0}, "on_each_pair's_order": {"agree": 9, "disagree": 0, "too_close_to_tell": 1}, "mean_difference": -0.234, "mean_absolute_difference_as_percent_of_the_mean_size": 25.2, "mean_absolute_difference_in_changes_between_members_as_percent_of_their_mean_size": 23.9}, "PBEsol against r²SCAN+rVV10": {"on_each_member's_sign": {"agree": 5, "disagree": 0}, "on_each_pair's_order": {"agree": 10, "disagree": 0}, "mean_difference": 0.058, "mean_absolute_difference_as_percent_of_the_mean_size": 6.2, "mean_absolute_difference_in_changes_between_members_as_percent_of_their_mean_size": 9.8}}}, {"quantity": "heaped less flat, for the whole cluster (positive if flat is lower), in eV", "methods_and_checks": ["Slab DFT in our DFT code, on the lowest flat and heaped clusters that a search with learned potentials and DFT found. Each semilocal method relaxed those, and any hybrid's or VASP's values are single points. A positive binding is a gain. One that breaks or much stretches a bond of the slab counts as reacted, and is used only where no other was found, or where most clusters react. A cluster is heaped if an atom sits on top of others, or stands over 1.2 Å above one and clearly further from the slab, so an upright one counts. Any other is called flat, and can be tilted, puckered or even three-dimensional. Either may be a saddle. This method missed our own marks against measurements. In r²SCAN+rVV10, dimers' binding on metals had a median error of 47% (0.09 eV; always guessing the measured median gives 34%), too strong in 6 of 14, with the right sign in 10 of 11 changes over 0.1 eV. Lone atoms' binding, nearly all on metals, had a median error of 26% (0.53 eV; always guessing the measured median gives 15%), too strong in 21 of 26, with the right sign in 48 of 62 changes over 0.1 eV. Whether the flat cluster of six is the lower gave the observed wetting in 50 of 59 pairs, and wrongly said 'wets' in 9 and 'does not wet' in 0, while guessing that metals alone are wetted gets 50. No nitride, silica or passivated face was among these. The search can miss a form's lowest cluster, and the slab, its mesh or a sheet's cell can be too small. A search of twice the effort from another seed, on 25 random pairs whose surface mostly stays intact, ended over 0.1 eV lower for 8 of 129 structures and as much higher for 1 (by at most 1.2 eV, or 11% of that one's binding against free atoms). It found 6 forms that the first hadn't, and missed 3. With a denser mesh (and a metal one layer thicker) or a wider sheet, the binding per atom of 12 clusters of four against free atoms moved by at most 0.09 eV (2%). Heaped less flat moved by at most 0.11 eV (10% of its mean size), but for one case whose new search missed the lowest heap, by 2.0 eV."], "members": [{"member": "4 atoms", "note": "A reacted structure lies 0.3 eV lower in r²SCAN+rVV10. Its own record lists doubts.", "r²SCAN+rVV10": 1.14, "RPBE": 0.74, "PBEsol": 1.0}, {"member": "5 atoms", "note": "A reacted structure lies 0.5 eV lower in r²SCAN+rVV10. Its own record lists doubts.", "r²SCAN+rVV10": 0.86, "RPBE": 0.6, "PBEsol": 0.77}, {"member": "6 atoms", "note": "A reacted structure lies 0.5 eV lower in r²SCAN+rVV10. Its own record lists doubts.", "r²SCAN+rVV10": 0.72, "RPBE": 0.57, "PBEsol": 0.7}], "agreement": {"margin": 0.05, "all methods": {"on_each_member's_sign": {"agree": 3, "disagree": 0}, "on_each_pair's_order": {"agree": 2, "disagree": 0, "too_close_to_tell": 1}}, "RPBE against r²SCAN+rVV10": {"on_each_member's_sign": {"agree": 3, "disagree": 0}, "on_each_pair's_order": {"agree": 2, "disagree": 0, "too_close_to_tell": 1}, "mean_difference": -0.27, "mean_absolute_difference_as_percent_of_the_mean_size": 29.8, "mean_absolute_difference_in_changes_between_members_as_percent_of_their_mean_size": 59.5}, "PBEsol against r²SCAN+rVV10": {"on_each_member's_sign": {"agree": 3, "disagree": 0}, "on_each_pair's_order": {"agree": 3, "disagree": 0}, "mean_difference": -0.0833, "mean_absolute_difference_as_percent_of_the_mean_size": 9.2, "mean_absolute_difference_in_changes_between_members_as_percent_of_their_mean_size": 28.6}}}]}